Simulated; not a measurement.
{"series": "Wet etching by HF₂⁻, with 3 further water molecules: Si–CH₃, with OH or CH₃ on the centre", "what_changes": "the number of CH₃ groups on the centre", "about": "These values are gathered from the members' own records, and the series may have further members that aren't given here. A pair of members is compared in the methods that have both. The methods disagree on it if two put it in opposite orders, each by more than any stated margin, and it's otherwise too close to tell if one is within that margin. Signs are counted likewise. A percentage is null where the mean size is within the margin. Agreement between methods doesn't show that they're right.", "quantities": [{"quantity": "the free-energy barrier at 25 °C, in kJ/mol, as the largest rise from the separate reactants, their complex or an intermediate", "methods_and_checks": ["Each cluster is a free molecule, whose name gives the bond that breaks after a dash, or as atoms 1 and 2 of its SMILES, and one step's rate isn't a film's etch rate. The functionals' values are def2-TZVPD single points by PySCF 2.15.1, in SMD water unless another continuum is named, on B3LYP-D4's structures, which a learned potential proposed, and with B3LYP-D4's vibrations. Any CCSD(T) is Psi4 1.11's DLPNO, with MP2's correction to the basis limit and ωB97M-V's solvation. The separate reactants are the cluster alone, and the etchant with its waters, each at 1 mol/L but for water, which is pure. Every method's barrier is along the path whose top is the lowest found by ωB97M-V, though it may start from a minimum beside that path, and every method's highest free energy is on that same path, which needn't be the lowest by the other methods. These calculations missed their check against measurements. ωB97M-V's barriers are 13 kJ/mol (17%) off on average for molecules in water, and order 49 of 53 clearly different pairs rightly, but its differences are about as far off as the measured ones are large. Against films' etch rates it's 27 kJ/mol (30%) off for Si, Ge and their compounds, and 44 (54%) too low for metals' oxides. It orders only 24 of 35 clear pairs of films rightly, and wrongly makes nitride faster than silica in dilute HF, and Ge slower than Si in H₂O₂."], "members": [{"member": "Si(OH)₃–CH₃", "note": "Associative.", "ωB97M-V": 158.6, "PBE0-D3(BJ)": 163.0, "r²SCAN-D4": 145.6, "LC-ωPBE-D3(BJ)": 168.3, "CCSD(T)": 168.1, "ωB97M-V in C-PCM": 162.3}, {"member": "Si(CH₃)(OH)₂–CH₃", "note": "Associative.", "ωB97M-V": 161.6, "PBE0-D3(BJ)": 164.5, "r²SCAN-D4": 148.3, "LC-ωPBE-D3(BJ)": 176.6, "CCSD(T)": 168.6, "ωB97M-V in C-PCM": 159.5}, {"member": "Si(CH₃)₂(OH)–CH₃", "note": "Direct. Its record lists a doubt.", "ωB97M-V": 169.2, "PBE0-D3(BJ)": 176.5, "r²SCAN-D4": 159.1, "LC-ωPBE-D3(BJ)": 182.3, "CCSD(T)": 179.1, "ωB97M-V in C-PCM": 172.9}, {"member": "Si(CH₃)₃–CH₃", "note": "Direct. Its record lists a doubt.", "ωB97M-V": 181.0, "PBE0-D3(BJ)": 190.5, "r²SCAN-D4": 174.0, "LC-ωPBE-D3(BJ)": 195.2, "ωB97M-V in C-PCM": 189.4}], "agreement": {"margin": 4.0, "all methods": {"on_each_member's_sign": {"agree": 4, "disagree": 0}, "on_each_pair's_order": {"agree": 5, "disagree": 0, "too_close_to_tell": 1}}, "PBE0-D3(BJ) against ωB97M-V": {"on_each_member's_sign": {"agree": 4, "disagree": 0}, "on_each_pair's_order": {"agree": 5, "disagree": 0, "too_close_to_tell": 1}, "mean_difference": 6.03, "mean_absolute_difference_as_percent_of_the_mean_size": 3.6, "mean_absolute_difference_in_changes_between_members_as_percent_of_their_mean_size": 30.3}, "r²SCAN-D4 against ωB97M-V": {"on_each_member's_sign": {"agree": 4, "disagree": 0}, "on_each_pair's_order": {"agree": 5, "disagree": 0, "too_close_to_tell": 1}, "mean_difference": -10.8, "mean_absolute_difference_as_percent_of_the_mean_size": 6.5, "mean_absolute_difference_in_changes_between_members_as_percent_of_their_mean_size": 29.1}, "LC-ωPBE-D3(BJ) against ωB97M-V": {"on_each_member's_sign": {"agree": 4, "disagree": 0}, "on_each_pair's_order": {"agree": 5, "disagree": 0, "too_close_to_tell": 1}, "mean_difference": 13.0, "mean_absolute_difference_as_percent_of_the_mean_size": 7.8, "mean_absolute_difference_in_changes_between_members_as_percent_of_their_mean_size": 22.7}, "ωB97M-V in C-PCM against ωB97M-V": {"on_each_member's_sign": {"agree": 4, "disagree": 0}, "on_each_pair's_order": {"agree": 5, "disagree": 0, "too_close_to_tell": 1}, "mean_difference": 3.43, "mean_absolute_difference_as_percent_of_the_mean_size": 2.7, "mean_absolute_difference_in_changes_between_members_as_percent_of_their_mean_size": 42.1}, "CCSD(T) against ωB97M-V": {"on_each_member's_sign": {"agree": 3, "disagree": 0}, "on_each_pair's_order": {"agree": 2, "disagree": 0, "too_close_to_tell": 1}, "mean_difference": 8.8, "mean_absolute_difference_as_percent_of_the_mean_size": 5.4, "mean_absolute_difference_in_changes_between_members_as_percent_of_their_mean_size": 27.4}}}, {"quantity": "the path's highest free energy above the separate reactants at 25 °C, in kJ/mol", "methods_and_checks": ["Each cluster is a free molecule, whose name gives the bond that breaks after a dash, or as atoms 1 and 2 of its SMILES, and one step's rate isn't a film's etch rate. The functionals' values are def2-TZVPD single points by PySCF 2.15.1, in SMD water unless another continuum is named, on B3LYP-D4's structures, which a learned potential proposed, and with B3LYP-D4's vibrations. Any CCSD(T) is Psi4 1.11's DLPNO, with MP2's correction to the basis limit and ωB97M-V's solvation. The separate reactants are the cluster alone, and the etchant with its waters, each at 1 mol/L but for water, which is pure. Every method's barrier is along the path whose top is the lowest found by ωB97M-V, though it may start from a minimum beside that path, and every method's highest free energy is on that same path, which needn't be the lowest by the other methods. These calculations missed their check against measurements. ωB97M-V's barriers are 13 kJ/mol (17%) off on average for molecules in water, and order 49 of 53 clearly different pairs rightly, but its differences are about as far off as the measured ones are large. Against films' etch rates it's 27 kJ/mol (30%) off for Si, Ge and their compounds, and 44 (54%) too low for metals' oxides. It orders only 24 of 35 clear pairs of films rightly, and wrongly makes nitride faster than silica in dilute HF, and Ge slower than Si in H₂O₂."], "members": [{"member": "Si(OH)₃–CH₃", "ωB97M-V": 158.6, "PBE0-D3(BJ)": 163.0, "r²SCAN-D4": 145.6, "LC-ωPBE-D3(BJ)": 168.3, "CCSD(T)": 168.1, "ωB97M-V in C-PCM": 162.3}, {"member": "Si(CH₃)(OH)₂–CH₃", "ωB97M-V": 161.6, "PBE0-D3(BJ)": 164.5, "r²SCAN-D4": 148.3, "LC-ωPBE-D3(BJ)": 176.6, "CCSD(T)": 168.6, "ωB97M-V in C-PCM": 159.5}, {"member": "Si(CH₃)₂(OH)–CH₃", "ωB97M-V": 169.2, "PBE0-D3(BJ)": 176.5, "r²SCAN-D4": 159.1, "LC-ωPBE-D3(BJ)": 182.3, "CCSD(T)": 179.1, "ωB97M-V in C-PCM": 172.9}, {"member": "Si(CH₃)₃–CH₃", "ωB97M-V": 181.0, "PBE0-D3(BJ)": 190.5, "r²SCAN-D4": 174.0, "LC-ωPBE-D3(BJ)": 195.2, "ωB97M-V in C-PCM": 189.4}], "agreement": {"margin": 4.0, "all methods": {"on_each_member's_sign": {"agree": 4, "disagree": 0}, "on_each_pair's_order": {"agree": 5, "disagree": 0, "too_close_to_tell": 1}}, "PBE0-D3(BJ) against ωB97M-V": {"on_each_member's_sign": {"agree": 4, "disagree": 0}, "on_each_pair's_order": {"agree": 5, "disagree": 0, "too_close_to_tell": 1}, "mean_difference": 6.03, "mean_absolute_difference_as_percent_of_the_mean_size": 3.6, "mean_absolute_difference_in_changes_between_members_as_percent_of_their_mean_size": 30.3}, "r²SCAN-D4 against ωB97M-V": {"on_each_member's_sign": {"agree": 4, "disagree": 0}, "on_each_pair's_order": {"agree": 5, "disagree": 0, "too_close_to_tell": 1}, "mean_difference": -10.8, "mean_absolute_difference_as_percent_of_the_mean_size": 6.5, "mean_absolute_difference_in_changes_between_members_as_percent_of_their_mean_size": 29.1}, "LC-ωPBE-D3(BJ) against ωB97M-V": {"on_each_member's_sign": {"agree": 4, "disagree": 0}, "on_each_pair's_order": {"agree": 5, "disagree": 0, "too_close_to_tell": 1}, "mean_difference": 13.0, "mean_absolute_difference_as_percent_of_the_mean_size": 7.8, "mean_absolute_difference_in_changes_between_members_as_percent_of_their_mean_size": 22.7}, "ωB97M-V in C-PCM against ωB97M-V": {"on_each_member's_sign": {"agree": 4, "disagree": 0}, "on_each_pair's_order": {"agree": 5, "disagree": 0, "too_close_to_tell": 1}, "mean_difference": 3.43, "mean_absolute_difference_as_percent_of_the_mean_size": 2.7, "mean_absolute_difference_in_changes_between_members_as_percent_of_their_mean_size": 42.1}, "CCSD(T) against ωB97M-V": {"on_each_member's_sign": {"agree": 3, "disagree": 0}, "on_each_pair's_order": {"agree": 2, "disagree": 0, "too_close_to_tell": 1}, "mean_difference": 8.8, "mean_absolute_difference_as_percent_of_the_mean_size": 5.4, "mean_absolute_difference_in_changes_between_members_as_percent_of_their_mean_size": 27.4}}}]}